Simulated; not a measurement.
{"series": "Thermal ALD on PtSi(011) with Si2H6", "what_changes": "the metal's precursor", "about": "These values are gathered from the members' own records, and the series may have further members that aren't given here. A pair of members is compared in the methods that have both. The methods disagree on it if two put it in opposite orders, each by more than any stated margin, and it's otherwise too close to tell if one is within that margin. Signs are counted likewise. A percentage is null where the mean size is within the margin. Agreement between methods doesn't show that they're right.", "quantities": [{"quantity": "the lowest temperature at which the film grows, limited or not, in K", "methods_and_checks": ["Our own mean-field simulations of thermal ALD on one face of the film, every 25 °C from 50 to 650 °C, with rate constants from plane-wave DFT: rev-vdW-DF2's structures and vibrations, and each functional's single points. The model has only the film's own surface and buries free carbon only where a quantity says so, so it can miss the decomposition that ends a real window. It assumes that by-products never return, so that an uphill cycle can run, that a dose of Si or B limits itself, and that just one layer of a compound film can react in a cycle, and mixes freely. It also assumes that H and a co-reactant's own species don't crowd the precursor's, though in DFT's layers they do. Many windows rest on that, so a note gives rev-vdW-DF2's value with shared crowding where it differs. Each cycle has its own list of steps, whose choice can change a carbon-bearing precursor's growth hundreds of times, and decide whether there is any. A full layer can jam, since a step's products need their whole size in it, which can give a false lack of growth. Growth can be very sensitive to those sizes: making one residue 7% smaller cut one cycle's a hundredfold, and giving fragments that differ only in H their own sizes, in place of one, moved some onsets by over 200 K, in several functionals alike. Growth counts as the film's where it's near its composition, the precursor doesn't go on depositing with its residues, and no one foreign solid stays favoured, with over one atom a nm² of its foreign elements on the face, through all the doses (in unlimited growth, the precursor's) of the last cycle, or of most of the last ones where they swing. One usually is after some dose, so a real film may be impure. Growth doesn't count as self-limited where a longer dose of the precursor, or of a co-reactant with Al or Zn, was found to raise the deposit steeply, to several layers. All four functionals put every checked deposition from a halide, a carbonyl or RuO4 too far uphill, by about half of its enthalpy's mean size, so a lack of growth, or etching, may be false even where they agree. This model missed our pass mark against published processes (70% of each outcome right, and temperatures within 50 K, better than guessing their median and 75% in order). So did an earlier version, whose cases guided its changes. It ran at its own doses, on flat faces, and is fitted to no case, but wasn't built blind to any. Growth counted, self-limited or not, at any temperature that the paper tried, unless one foreign solid stayed favoured. The figures are rev-vdW-DF2's. Its new cases are too few for a pass. Of 6 processes that grew the metal, it grew it in 3, but all of those are just old cases with one more dose. In 6 that grew an oxide or a nitride, it grew no metal, but nothing else either. For 7 precursors, its temperatures of decomposition were a mean 219 K from the published ones (42% of the absolute temperature; +162 K with its sign), or 120 K (23%; +40 K) if their carbon can become graphite, against 85 K for guessing their median. Many of the published ones are only upper bounds, and one is disputed. On the old cases, which are no test of the changes, it grew the metal in 19 of the 24 that did (RPBE in 4, and rev-vdW-DF2 in 2 if every adsorbate crowds every other), and wrongly in 3 of the 11 that didn't. It was off by 78 K (16%; +58 K) in 18 lowest reported temperatures of growth, against 47 K for guessing, and by 267 K (50%; +255 K) in 8 of decomposition, or 126 K (24%; +37 K) with graphite, against 86 K. Temperatures outside 50 to 650 °C count as those ends, and without graphite 9 of the 15 precursors didn't decompose below 650 °C. Most of the processes that grew the metal burn the ligands of Ru, Rh or Ir, and none confirms the model's growth from a chloride, or of a silicide or an aluminide. The model also missed our pass mark on published processes for Co, Cu, Ni, Pt, W and four nitrides, with no silicide or aluminide among them. They were listed beforehand, but the model was then changed after runs on closely related cycles, and a few weren't calculated. In rev-vdW-DF2 it grew the metal in 13 of 15 that did (7 if every adsorbate crowds every other, and 4 in RPBE), though two of those were only a Cu precursor's own decomposition. The count stayed at 13 until more of nitrogen's steps were added, which made it 14, but that came after these results had been seen, so the gain is no test. It grew the metal in just 2 of 12 more that had been set aside as poorer tests. It grew a conducting nitride in 2 of 10 that did, and only from 450 °C. Of 28 that gave an oxide, another nitride or nothing, it wrongly grew the conductor in 11 (4 with that crowding), and nothing in 14. With O₂ or O₃ as the only co-reactant, all 12 processes of Co, Cu, Ni and W really gave oxides, but it gave the metal in 7. It was off by a mean 122 K (23% of the absolute temperature; +89 K with its sign) in 11 lowest reported temperatures of growth, most of all on the nitrides, against 79 K for guessing their median. In 11 temperatures of decomposition, many only bounds and none on Cu or Ni, it was off by 264 K (51%; +264 K), or 135 K (26%; +84 K) with graphite, against 66 K. Those figures count as 650 °C the 2 that didn't grow below that, and the 7 that didn't decompose (1 with graphite)."]}, {"quantity": "the lowest temperature at which the precursor by itself goes on depositing its metal, or a carbide, nitride, oxide or phosphide of it, in K", "methods_and_checks": ["Our own mean-field simulations of thermal ALD on one face of the film, every 25 °C from 50 to 650 °C, with rate constants from plane-wave DFT: rev-vdW-DF2's structures and vibrations, and each functional's single points. The model has only the film's own surface and buries free carbon only where a quantity says so, so it can miss the decomposition that ends a real window. It assumes that by-products never return, so that an uphill cycle can run, that a dose of Si or B limits itself, and that just one layer of a compound film can react in a cycle, and mixes freely. It also assumes that H and a co-reactant's own species don't crowd the precursor's, though in DFT's layers they do. Many windows rest on that, so a note gives rev-vdW-DF2's value with shared crowding where it differs. Each cycle has its own list of steps, whose choice can change a carbon-bearing precursor's growth hundreds of times, and decide whether there is any. A full layer can jam, since a step's products need their whole size in it, which can give a false lack of growth. Growth can be very sensitive to those sizes: making one residue 7% smaller cut one cycle's a hundredfold, and giving fragments that differ only in H their own sizes, in place of one, moved some onsets by over 200 K, in several functionals alike. Growth counts as the film's where it's near its composition, the precursor doesn't go on depositing with its residues, and no one foreign solid stays favoured, with over one atom a nm² of its foreign elements on the face, through all the doses (in unlimited growth, the precursor's) of the last cycle, or of most of the last ones where they swing. One usually is after some dose, so a real film may be impure. Growth doesn't count as self-limited where a longer dose of the precursor, or of a co-reactant with Al or Zn, was found to raise the deposit steeply, to several layers. All four functionals put every checked deposition from a halide, a carbonyl or RuO4 too far uphill, by about half of its enthalpy's mean size, so a lack of growth, or etching, may be false even where they agree. This model missed our pass mark against published processes (70% of each outcome right, and temperatures within 50 K, better than guessing their median and 75% in order). So did an earlier version, whose cases guided its changes. It ran at its own doses, on flat faces, and is fitted to no case, but wasn't built blind to any. Growth counted, self-limited or not, at any temperature that the paper tried, unless one foreign solid stayed favoured. The figures are rev-vdW-DF2's. Its new cases are too few for a pass. Of 6 processes that grew the metal, it grew it in 3, but all of those are just old cases with one more dose. In 6 that grew an oxide or a nitride, it grew no metal, but nothing else either. For 7 precursors, its temperatures of decomposition were a mean 219 K from the published ones (42% of the absolute temperature; +162 K with its sign), or 120 K (23%; +40 K) if their carbon can become graphite, against 85 K for guessing their median. Many of the published ones are only upper bounds, and one is disputed. On the old cases, which are no test of the changes, it grew the metal in 19 of the 24 that did (RPBE in 4, and rev-vdW-DF2 in 2 if every adsorbate crowds every other), and wrongly in 3 of the 11 that didn't. It was off by 78 K (16%; +58 K) in 18 lowest reported temperatures of growth, against 47 K for guessing, and by 267 K (50%; +255 K) in 8 of decomposition, or 126 K (24%; +37 K) with graphite, against 86 K. Temperatures outside 50 to 650 °C count as those ends, and without graphite 9 of the 15 precursors didn't decompose below 650 °C. Most of the processes that grew the metal burn the ligands of Ru, Rh or Ir, and none confirms the model's growth from a chloride, or of a silicide or an aluminide. The model also missed our pass mark on published processes for Co, Cu, Ni, Pt, W and four nitrides, with no silicide or aluminide among them. They were listed beforehand, but the model was then changed after runs on closely related cycles, and a few weren't calculated. In rev-vdW-DF2 it grew the metal in 13 of 15 that did (7 if every adsorbate crowds every other, and 4 in RPBE), though two of those were only a Cu precursor's own decomposition. The count stayed at 13 until more of nitrogen's steps were added, which made it 14, but that came after these results had been seen, so the gain is no test. It grew the metal in just 2 of 12 more that had been set aside as poorer tests. It grew a conducting nitride in 2 of 10 that did, and only from 450 °C. Of 28 that gave an oxide, another nitride or nothing, it wrongly grew the conductor in 11 (4 with that crowding), and nothing in 14. With O₂ or O₃ as the only co-reactant, all 12 processes of Co, Cu, Ni and W really gave oxides, but it gave the metal in 7. It was off by a mean 122 K (23% of the absolute temperature; +89 K with its sign) in 11 lowest reported temperatures of growth, most of all on the nitrides, against 79 K for guessing their median. In 11 temperatures of decomposition, many only bounds and none on Cu or Ni, it was off by 264 K (51%; +264 K), or 135 K (26%; +84 K) with graphite, against 66 K. Those figures count as 650 °C the 2 that didn't grow below that, and the 7 that didn't decompose (1 with graphite)."], "members": [{"member": "Pt(CH2CHCH2)2", "note": "With shared crowding, 848 K. Any metal from the precursor by itself grows at this compound face's rates, though it would soon cover the face, so such growth may be false. The precursor's carbon has no sink in the model's main runs, so any that stays shuts the face, and limits the growth by assumption. A lack of deposition by the precursor alone, or a window's upper end, is therefore no sign that it's stable. In the other limit, if its carbon can also become graphite with no barrier, which may be too easy, the precursor alone first goes on depositing at 450 °C in rev-vdW-DF2.", "rev-vdW-DF2": 723.0, "RPBE": 773.0}, {"member": "Pt(CH3)2(CO)2", "note": "Any metal from the precursor by itself grows at this compound face's rates, though it would soon cover the face, so such growth may be false. The precursor's carbon has no sink in the model's main runs, so any that stays shuts the face, and limits the growth by assumption. A lack of deposition by the precursor alone, or a window's upper end, is therefore no sign that it's stable.", "rev-vdW-DF2": 548.0, "r²SCAN+rVV10": 548.0, "optB88-vdW": 548.0, "RPBE": 623.0}, {"member": "Pt(CH3)2(cod)", "note": "No temperature can be given in rev-vdW-DF2 and r²SCAN+rVV10. Any metal from the precursor by itself grows at this compound face's rates, though it would soon cover the face, so such growth may be false. The precursor's carbon has no sink in the model's main runs, so any that stays shuts the face, and limits the growth by assumption. A lack of deposition by the precursor alone, or a window's upper end, is therefore no sign that it's stable. In the other limit, if its carbon can also become graphite with no barrier, which may be too easy, the precursor alone first goes on depositing at 550 °C in rev-vdW-DF2.", "optB88-vdW": 923.0, "RPBE": 873.0}, {"member": "Pt(CH3)3Cp", "note": "No temperature can be given in rev-vdW-DF2, r²SCAN+rVV10, optB88-vdW and RPBE. The precursor's carbon has no sink in the model's main runs, so any that stays shuts the face, and limits the growth by assumption. A lack of deposition by the precursor alone, or a window's upper end, is therefore no sign that it's stable. In the other limit, if its carbon can also become graphite with no barrier, which may be too easy, the precursor alone first goes on depositing at 650 °C in rev-vdW-DF2."}, {"member": "Pt(MeCp)(CH3)3", "note": "No temperature can be given in rev-vdW-DF2, r²SCAN+rVV10 and RPBE. Any metal from the precursor by itself grows at this compound face's rates, though it would soon cover the face, so such growth may be false. The precursor's carbon has no sink in the model's main runs, so any that stays shuts the face, and limits the growth by assumption. A lack of deposition by the precursor alone, or a window's upper end, is therefore no sign that it's stable. In the other limit, if its carbon can also become graphite with no barrier, which may be too easy, the precursor alone still stops up to 650 °C in rev-vdW-DF2. Other residues, or fragments that don't reach bare C, can still shut the face, so that is no sign of stability either."}, {"member": "Pt(PF3)4", "note": "None up to 923 K in RPBE. With shared crowding, none. Any metal from the precursor by itself grows at this compound face's rates, though it would soon cover the face, so such growth may be false. At 650 °C in optB88-vdW the deposit rises in step with the precursor's dose, though the precursor alone deposits almost nothing. That run has only the shared steps, and may crowd the precursor's own O, N or Si differently, so either result may be false.", "rev-vdW-DF2": 523.0, "r²SCAN+rVV10": 598.0, "optB88-vdW": 498.0}, {"member": "Pt(acac)2", "note": "No temperature can be given in rev-vdW-DF2, r²SCAN+rVV10, optB88-vdW and RPBE. The precursor's carbon has no sink in the model's main runs, so any that stays shuts the face, and limits the growth by assumption. A lack of deposition by the precursor alone, or a window's upper end, is therefore no sign that it's stable. In the other limit, if its carbon can also become graphite with no barrier, which may be too easy, the precursor alone still stops up to 650 °C in rev-vdW-DF2. Other residues, or fragments that don't reach bare C, can still shut the face, so that is no sign of stability either. Near or below the simulated amounts of O*, DFT's layers rebuild the face or react, so their saturation is unsure, and a real face may go on reacting."}, {"member": "PtCl2(CO)2", "note": "Any metal from the precursor by itself grows at this compound face's rates, though it would soon cover the face, so such growth may be false. The precursor's carbon has no sink in the model's main runs, so any that stays shuts the face, and limits the growth by assumption. A lack of deposition by the precursor alone, or a window's upper end, is therefore no sign that it's stable. In the other limit, if its carbon can also become graphite with no barrier, which may be too easy, the precursor alone first goes on depositing at 450 °C in rev-vdW-DF2. Near or below the simulated amounts of Pt*, DFT's layers rebuild the face or react, so their saturation is unsure, and a real face may go on reacting.", "rev-vdW-DF2": 723.0, "r²SCAN+rVV10": 798.0, "optB88-vdW": 723.0, "RPBE": 773.0}, {"member": "PtF6", "note": "None up to 923 K in rev-vdW-DF2, r²SCAN+rVV10, optB88-vdW and RPBE. That rate is an upper bound, and the pressure can be several powers of ten off, so any etching, onset or end of growth there is unsure. Near or below the simulated amounts of Pt* and F*, DFT's layers rebuild the face or react, so their saturation is unsure, and a real face may go on reacting."}]}, {"quantity": "the lowest temperature at which one dose of the precursor by itself leaves a C atom a nm² in broken ligands, in K", "methods_and_checks": ["Our own mean-field simulations of thermal ALD on one face of the film, every 25 °C from 50 to 650 °C, with rate constants from plane-wave DFT: rev-vdW-DF2's structures and vibrations, and each functional's single points. The model has only the film's own surface and buries free carbon only where a quantity says so, so it can miss the decomposition that ends a real window. It assumes that by-products never return, so that an uphill cycle can run, that a dose of Si or B limits itself, and that just one layer of a compound film can react in a cycle, and mixes freely. It also assumes that H and a co-reactant's own species don't crowd the precursor's, though in DFT's layers they do. Many windows rest on that, so a note gives rev-vdW-DF2's value with shared crowding where it differs. Each cycle has its own list of steps, whose choice can change a carbon-bearing precursor's growth hundreds of times, and decide whether there is any. A full layer can jam, since a step's products need their whole size in it, which can give a false lack of growth. Growth can be very sensitive to those sizes: making one residue 7% smaller cut one cycle's a hundredfold, and giving fragments that differ only in H their own sizes, in place of one, moved some onsets by over 200 K, in several functionals alike. Growth counts as the film's where it's near its composition, the precursor doesn't go on depositing with its residues, and no one foreign solid stays favoured, with over one atom a nm² of its foreign elements on the face, through all the doses (in unlimited growth, the precursor's) of the last cycle, or of most of the last ones where they swing. One usually is after some dose, so a real film may be impure. Growth doesn't count as self-limited where a longer dose of the precursor, or of a co-reactant with Al or Zn, was found to raise the deposit steeply, to several layers. All four functionals put every checked deposition from a halide, a carbonyl or RuO4 too far uphill, by about half of its enthalpy's mean size, so a lack of growth, or etching, may be false even where they agree. This model missed our pass mark against published processes (70% of each outcome right, and temperatures within 50 K, better than guessing their median and 75% in order). So did an earlier version, whose cases guided its changes. It ran at its own doses, on flat faces, and is fitted to no case, but wasn't built blind to any. Growth counted, self-limited or not, at any temperature that the paper tried, unless one foreign solid stayed favoured. The figures are rev-vdW-DF2's. Its new cases are too few for a pass. Of 6 processes that grew the metal, it grew it in 3, but all of those are just old cases with one more dose. In 6 that grew an oxide or a nitride, it grew no metal, but nothing else either. For 7 precursors, its temperatures of decomposition were a mean 219 K from the published ones (42% of the absolute temperature; +162 K with its sign), or 120 K (23%; +40 K) if their carbon can become graphite, against 85 K for guessing their median. Many of the published ones are only upper bounds, and one is disputed. On the old cases, which are no test of the changes, it grew the metal in 19 of the 24 that did (RPBE in 4, and rev-vdW-DF2 in 2 if every adsorbate crowds every other), and wrongly in 3 of the 11 that didn't. It was off by 78 K (16%; +58 K) in 18 lowest reported temperatures of growth, against 47 K for guessing, and by 267 K (50%; +255 K) in 8 of decomposition, or 126 K (24%; +37 K) with graphite, against 86 K. Temperatures outside 50 to 650 °C count as those ends, and without graphite 9 of the 15 precursors didn't decompose below 650 °C. Most of the processes that grew the metal burn the ligands of Ru, Rh or Ir, and none confirms the model's growth from a chloride, or of a silicide or an aluminide. The model also missed our pass mark on published processes for Co, Cu, Ni, Pt, W and four nitrides, with no silicide or aluminide among them. They were listed beforehand, but the model was then changed after runs on closely related cycles, and a few weren't calculated. In rev-vdW-DF2 it grew the metal in 13 of 15 that did (7 if every adsorbate crowds every other, and 4 in RPBE), though two of those were only a Cu precursor's own decomposition. The count stayed at 13 until more of nitrogen's steps were added, which made it 14, but that came after these results had been seen, so the gain is no test. It grew the metal in just 2 of 12 more that had been set aside as poorer tests. It grew a conducting nitride in 2 of 10 that did, and only from 450 °C. Of 28 that gave an oxide, another nitride or nothing, it wrongly grew the conductor in 11 (4 with that crowding), and nothing in 14. With O₂ or O₃ as the only co-reactant, all 12 processes of Co, Cu, Ni and W really gave oxides, but it gave the metal in 7. It was off by a mean 122 K (23% of the absolute temperature; +89 K with its sign) in 11 lowest reported temperatures of growth, most of all on the nitrides, against 79 K for guessing their median. In 11 temperatures of decomposition, many only bounds and none on Cu or Ni, it was off by 264 K (51%; +264 K), or 135 K (26%; +84 K) with graphite, against 66 K. Those figures count as 650 °C the 2 that didn't grow below that, and the 7 that didn't decompose (1 with graphite)."], "members": [{"member": "Pt(CH2CHCH2)2", "note": "Perhaps lower in rev-vdW-DF2, r²SCAN+rVV10, optB88-vdW and RPBE. Any metal from the precursor by itself grows at this compound face's rates, though it would soon cover the face, so such growth may be false. The precursor's carbon has no sink in the model's main runs, so any that stays shuts the face, and limits the growth by assumption. A lack of deposition by the precursor alone, or a window's upper end, is therefore no sign that it's stable. In the other limit, if its carbon can also become graphite with no barrier, which may be too easy, the precursor alone first goes on depositing at 450 °C in rev-vdW-DF2.", "rev-vdW-DF2": 323.0, "r²SCAN+rVV10": 323.0, "optB88-vdW": 323.0, "RPBE": 323.0}, {"member": "Pt(CH3)2(CO)2", "note": "None up to 923 K in rev-vdW-DF2, r²SCAN+rVV10, optB88-vdW and RPBE. Any metal from the precursor by itself grows at this compound face's rates, though it would soon cover the face, so such growth may be false. The precursor's carbon has no sink in the model's main runs, so any that stays shuts the face, and limits the growth by assumption. A lack of deposition by the precursor alone, or a window's upper end, is therefore no sign that it's stable."}, {"member": "Pt(CH3)2(cod)", "note": "Any metal from the precursor by itself grows at this compound face's rates, though it would soon cover the face, so such growth may be false. The precursor's carbon has no sink in the model's main runs, so any that stays shuts the face, and limits the growth by assumption. A lack of deposition by the precursor alone, or a window's upper end, is therefore no sign that it's stable. In the other limit, if its carbon can also become graphite with no barrier, which may be too easy, the precursor alone first goes on depositing at 550 °C in rev-vdW-DF2.", "rev-vdW-DF2": 348.0, "r²SCAN+rVV10": 398.0, "optB88-vdW": 348.0, "RPBE": 548.0}, {"member": "Pt(CH3)3Cp", "note": "None up to 923 K in RPBE. Perhaps lower in optB88-vdW. The precursor's carbon has no sink in the model's main runs, so any that stays shuts the face, and limits the growth by assumption. A lack of deposition by the precursor alone, or a window's upper end, is therefore no sign that it's stable. In the other limit, if its carbon can also become graphite with no barrier, which may be too easy, the precursor alone first goes on depositing at 650 °C in rev-vdW-DF2.", "rev-vdW-DF2": 398.0, "r²SCAN+rVV10": 348.0, "optB88-vdW": 323.0}, {"member": "Pt(MeCp)(CH3)3", "note": "None up to 923 K in RPBE. Perhaps lower in rev-vdW-DF2, r²SCAN+rVV10 and optB88-vdW. With shared crowding, 348 K. Any metal from the precursor by itself grows at this compound face's rates, though it would soon cover the face, so such growth may be false. The precursor's carbon has no sink in the model's main runs, so any that stays shuts the face, and limits the growth by assumption. A lack of deposition by the precursor alone, or a window's upper end, is therefore no sign that it's stable. In the other limit, if its carbon can also become graphite with no barrier, which may be too easy, the precursor alone still stops up to 650 °C in rev-vdW-DF2. Other residues, or fragments that don't reach bare C, can still shut the face, so that is no sign of stability either.", "rev-vdW-DF2": 323.0, "r²SCAN+rVV10": 323.0, "optB88-vdW": 323.0}, {"member": "Pt(acac)2", "note": "None up to 923 K in RPBE. Perhaps lower in rev-vdW-DF2, r²SCAN+rVV10 and optB88-vdW. The precursor's carbon has no sink in the model's main runs, so any that stays shuts the face, and limits the growth by assumption. A lack of deposition by the precursor alone, or a window's upper end, is therefore no sign that it's stable. In the other limit, if its carbon can also become graphite with no barrier, which may be too easy, the precursor alone still stops up to 650 °C in rev-vdW-DF2. Other residues, or fragments that don't reach bare C, can still shut the face, so that is no sign of stability either. Near or below the simulated amounts of O*, DFT's layers rebuild the face or react, so their saturation is unsure, and a real face may go on reacting.", "rev-vdW-DF2": 323.0, "r²SCAN+rVV10": 323.0, "optB88-vdW": 323.0}, {"member": "PtCl2(CO)2", "note": "None up to 923 K in rev-vdW-DF2, r²SCAN+rVV10, optB88-vdW and RPBE. Any metal from the precursor by itself grows at this compound face's rates, though it would soon cover the face, so such growth may be false. The precursor's carbon has no sink in the model's main runs, so any that stays shuts the face, and limits the growth by assumption. A lack of deposition by the precursor alone, or a window's upper end, is therefore no sign that it's stable. In the other limit, if its carbon can also become graphite with no barrier, which may be too easy, the precursor alone first goes on depositing at 450 °C in rev-vdW-DF2. Near or below the simulated amounts of Pt*, DFT's layers rebuild the face or react, so their saturation is unsure, and a real face may go on reacting."}]}, {"quantity": "the lowest temperature at which the precursor by itself goes on depositing if its carbon can also become graphite with no barrier, in K", "methods_and_checks": ["Our own mean-field simulations of thermal ALD on one face of the film, every 25 °C from 50 to 650 °C, with rate constants from plane-wave DFT: rev-vdW-DF2's structures and vibrations, and each functional's single points. The model has only the film's own surface and buries free carbon only where a quantity says so, so it can miss the decomposition that ends a real window. It assumes that by-products never return, so that an uphill cycle can run, that a dose of Si or B limits itself, and that just one layer of a compound film can react in a cycle, and mixes freely. It also assumes that H and a co-reactant's own species don't crowd the precursor's, though in DFT's layers they do. Many windows rest on that, so a note gives rev-vdW-DF2's value with shared crowding where it differs. Each cycle has its own list of steps, whose choice can change a carbon-bearing precursor's growth hundreds of times, and decide whether there is any. A full layer can jam, since a step's products need their whole size in it, which can give a false lack of growth. Growth can be very sensitive to those sizes: making one residue 7% smaller cut one cycle's a hundredfold, and giving fragments that differ only in H their own sizes, in place of one, moved some onsets by over 200 K, in several functionals alike. Growth counts as the film's where it's near its composition, the precursor doesn't go on depositing with its residues, and no one foreign solid stays favoured, with over one atom a nm² of its foreign elements on the face, through all the doses (in unlimited growth, the precursor's) of the last cycle, or of most of the last ones where they swing. One usually is after some dose, so a real film may be impure. Growth doesn't count as self-limited where a longer dose of the precursor, or of a co-reactant with Al or Zn, was found to raise the deposit steeply, to several layers. All four functionals put every checked deposition from a halide, a carbonyl or RuO4 too far uphill, by about half of its enthalpy's mean size, so a lack of growth, or etching, may be false even where they agree. This model missed our pass mark against published processes (70% of each outcome right, and temperatures within 50 K, better than guessing their median and 75% in order). So did an earlier version, whose cases guided its changes. It ran at its own doses, on flat faces, and is fitted to no case, but wasn't built blind to any. Growth counted, self-limited or not, at any temperature that the paper tried, unless one foreign solid stayed favoured. The figures are rev-vdW-DF2's. Its new cases are too few for a pass. Of 6 processes that grew the metal, it grew it in 3, but all of those are just old cases with one more dose. In 6 that grew an oxide or a nitride, it grew no metal, but nothing else either. For 7 precursors, its temperatures of decomposition were a mean 219 K from the published ones (42% of the absolute temperature; +162 K with its sign), or 120 K (23%; +40 K) if their carbon can become graphite, against 85 K for guessing their median. Many of the published ones are only upper bounds, and one is disputed. On the old cases, which are no test of the changes, it grew the metal in 19 of the 24 that did (RPBE in 4, and rev-vdW-DF2 in 2 if every adsorbate crowds every other), and wrongly in 3 of the 11 that didn't. It was off by 78 K (16%; +58 K) in 18 lowest reported temperatures of growth, against 47 K for guessing, and by 267 K (50%; +255 K) in 8 of decomposition, or 126 K (24%; +37 K) with graphite, against 86 K. Temperatures outside 50 to 650 °C count as those ends, and without graphite 9 of the 15 precursors didn't decompose below 650 °C. Most of the processes that grew the metal burn the ligands of Ru, Rh or Ir, and none confirms the model's growth from a chloride, or of a silicide or an aluminide. The model also missed our pass mark on published processes for Co, Cu, Ni, Pt, W and four nitrides, with no silicide or aluminide among them. They were listed beforehand, but the model was then changed after runs on closely related cycles, and a few weren't calculated. In rev-vdW-DF2 it grew the metal in 13 of 15 that did (7 if every adsorbate crowds every other, and 4 in RPBE), though two of those were only a Cu precursor's own decomposition. The count stayed at 13 until more of nitrogen's steps were added, which made it 14, but that came after these results had been seen, so the gain is no test. It grew the metal in just 2 of 12 more that had been set aside as poorer tests. It grew a conducting nitride in 2 of 10 that did, and only from 450 °C. Of 28 that gave an oxide, another nitride or nothing, it wrongly grew the conductor in 11 (4 with that crowding), and nothing in 14. With O₂ or O₃ as the only co-reactant, all 12 processes of Co, Cu, Ni and W really gave oxides, but it gave the metal in 7. It was off by a mean 122 K (23% of the absolute temperature; +89 K with its sign) in 11 lowest reported temperatures of growth, most of all on the nitrides, against 79 K for guessing their median. In 11 temperatures of decomposition, many only bounds and none on Cu or Ni, it was off by 264 K (51%; +264 K), or 135 K (26%; +84 K) with graphite, against 66 K. Those figures count as 650 °C the 2 that didn't grow below that, and the 7 that didn't decompose (1 with graphite)."], "members": [{"member": "Pt(CH2CHCH2)2", "note": "Any metal from the precursor by itself grows at this compound face's rates, though it would soon cover the face, so such growth may be false. The precursor's carbon has no sink in the model's main runs, so any that stays shuts the face, and limits the growth by assumption. A lack of deposition by the precursor alone, or a window's upper end, is therefore no sign that it's stable. In the other limit, if its carbon can also become graphite with no barrier, which may be too easy, the precursor alone first goes on depositing at 450 °C in rev-vdW-DF2.", "rev-vdW-DF2": 723.0, "RPBE": 773.0}, {"member": "Pt(CH3)2(CO)2", "note": "Any metal from the precursor by itself grows at this compound face's rates, though it would soon cover the face, so such growth may be false. The precursor's carbon has no sink in the model's main runs, so any that stays shuts the face, and limits the growth by assumption. A lack of deposition by the precursor alone, or a window's upper end, is therefore no sign that it's stable.", "rev-vdW-DF2": 548.0, "r²SCAN+rVV10": 548.0, "optB88-vdW": 548.0, "RPBE": 623.0}, {"member": "Pt(CH3)2(cod)", "note": "With shared crowding, 923 K. Any metal from the precursor by itself grows at this compound face's rates, though it would soon cover the face, so such growth may be false. The precursor's carbon has no sink in the model's main runs, so any that stays shuts the face, and limits the growth by assumption. A lack of deposition by the precursor alone, or a window's upper end, is therefore no sign that it's stable. In the other limit, if its carbon can also become graphite with no barrier, which may be too easy, the precursor alone first goes on depositing at 550 °C in rev-vdW-DF2.", "rev-vdW-DF2": 823.0, "r²SCAN+rVV10": 848.0, "optB88-vdW": 823.0, "RPBE": 873.0}, {"member": "Pt(CH3)3Cp", "note": "No temperature can be given in r²SCAN+rVV10 and RPBE. With shared crowding, none. The precursor's carbon has no sink in the model's main runs, so any that stays shuts the face, and limits the growth by assumption. A lack of deposition by the precursor alone, or a window's upper end, is therefore no sign that it's stable. In the other limit, if its carbon can also become graphite with no barrier, which may be too easy, the precursor alone first goes on depositing at 650 °C in rev-vdW-DF2.", "rev-vdW-DF2": 923.0, "optB88-vdW": 923.0}, {"member": "Pt(MeCp)(CH3)3", "note": "No temperature can be given in rev-vdW-DF2, r²SCAN+rVV10 and RPBE. Any metal from the precursor by itself grows at this compound face's rates, though it would soon cover the face, so such growth may be false. The precursor's carbon has no sink in the model's main runs, so any that stays shuts the face, and limits the growth by assumption. A lack of deposition by the precursor alone, or a window's upper end, is therefore no sign that it's stable. In the other limit, if its carbon can also become graphite with no barrier, which may be too easy, the precursor alone still stops up to 650 °C in rev-vdW-DF2. Other residues, or fragments that don't reach bare C, can still shut the face, so that is no sign of stability either."}, {"member": "Pt(acac)2", "note": "No temperature can be given in rev-vdW-DF2, r²SCAN+rVV10, optB88-vdW and RPBE. The precursor's carbon has no sink in the model's main runs, so any that stays shuts the face, and limits the growth by assumption. A lack of deposition by the precursor alone, or a window's upper end, is therefore no sign that it's stable. In the other limit, if its carbon can also become graphite with no barrier, which may be too easy, the precursor alone still stops up to 650 °C in rev-vdW-DF2. Other residues, or fragments that don't reach bare C, can still shut the face, so that is no sign of stability either. Near or below the simulated amounts of O*, DFT's layers rebuild the face or react, so their saturation is unsure, and a real face may go on reacting."}, {"member": "PtCl2(CO)2", "note": "Any metal from the precursor by itself grows at this compound face's rates, though it would soon cover the face, so such growth may be false. The precursor's carbon has no sink in the model's main runs, so any that stays shuts the face, and limits the growth by assumption. A lack of deposition by the precursor alone, or a window's upper end, is therefore no sign that it's stable. In the other limit, if its carbon can also become graphite with no barrier, which may be too easy, the precursor alone first goes on depositing at 450 °C in rev-vdW-DF2. Near or below the simulated amounts of Pt*, DFT's layers rebuild the face or react, so their saturation is unsure, and a real face may go on reacting.", "rev-vdW-DF2": 723.0, "r²SCAN+rVV10": 798.0, "optB88-vdW": 723.0, "RPBE": 773.0}]}, {"quantity": "the width of the film's window of self-limited growth up to 400 °C, in K (25 for each temperature in it)"}]}